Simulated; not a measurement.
{"series": "On CuBr(110), one Cu atom takes one py after another", "what_changes": "their number", "about": "These values are gathered from the members' own records, and the series may have further members that aren't given here. A pair of members is compared in the methods that have both. The methods disagree on it if two put it in opposite orders, each by more than any stated margin, and it's otherwise too close to tell if one is within that margin. Signs are counted likewise. A percentage is null where the mean size is within the margin. Agreement between methods doesn't show that they're right.", "quantities": [{"quantity": "the energy to take up the last ligand, in eV"}, {"quantity": "the energy for the atom to leave with its ligands, in eV"}, {"quantity": "the energy of the whole removal from this site, in eV"}, {"quantity": "the energy of the whole removal from the bulk crystal, in eV", "methods_and_checks": ["A model of a step in thermal atomic layer etching. Materials and reagents are varied systematically, so this pair needn't be a known or workable etch. Each value is the energy of its equation's right side less the left, so a large positive one is a very unfavourable step. What isn't in square brackets is a gas. Each gas is the one written molecule, though some would condense or form dimers, as those of Al and Ga do strongly. Plane-wave PAW DFT, with no zero-point terms. Learned potentials proposed the structures, r²SCAN+rVV10 converged them, and any other method is a single point on those. RPBE has no dispersion term, so can put a state that dispersion binds, as it does a large adsorbed molecule, far too high. This sort of step hasn't been checked against measurements on surfaces. With two or more ligands on the atom, one search alone can miss a far lower form. "], "agreement": {"margin": 0.03, "all methods but RPBE": {"on_each_pair's_order": {"agree": 1, "disagree": 0}}, "all methods": {"on_each_pair's_order": {"agree": 1, "disagree": 0}}, "HSE06-D3(BJ) against r²SCAN+rVV10": {"on_each_pair's_order": {"agree": 1, "disagree": 0}, "mean_difference": 0.38, "mean_absolute_difference_as_percent_of_the_mean_size": 149.0}, "rev-vdW-DF2 against r²SCAN+rVV10": {"on_each_pair's_order": {"agree": 1, "disagree": 0}, "mean_difference": -0.16, "mean_absolute_difference_as_percent_of_the_mean_size": 62.7}, "ωB97M-V against r²SCAN+rVV10": {"on_each_pair's_order": {"agree": 1, "disagree": 0}, "mean_difference": 0.19, "mean_absolute_difference_as_percent_of_the_mean_size": 74.5}, "RPBE against r²SCAN+rVV10": {"on_each_pair's_order": {"agree": 1, "disagree": 0}, "mean_difference": -0.525, "mean_absolute_difference_as_percent_of_the_mean_size": 205.9}}}]}